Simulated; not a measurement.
{"subject": "Segregation of B to the Σ19 (116)[1-10] symmetric tilt boundary of Mo (bcc)", "series": ["Guests at the Σ19 (116)[1-10] symmetric tilt boundary of Mo (bcc), in which the guest changes", "B at the grain boundaries of Mo (bcc), in which the boundary changes", "B at the Σ19 (116)[1-10] symmetric tilt boundary of bcc metals, in which the host changes"], "method": "Plane-wave PAW r²SCAN, at a cutoff of 450 eV, with no spin–orbit coupling, zero-point energy or entropy. The periodic cell has 108 sites and one guest for every 0.61 nm² of the boundary, 8.2 Å from its images. Its size is fixed, and its second boundary, whose atoms are held, is 14.1 Å away. The learned potential PET-MAD proposed forms at the boundary from 78 starts. r²SCAN relaxed 5 of those forms, mostly the likeliest to be lowest. The perfect crystal, in a cell of 128 sites, was searched likewise. The starts had the guest both on sites and in holes, and an atom that it replaces goes to the perfect crystal. A guest beside a vacancy wasn't tried, and a large one may lie lower there. Relaxations ran to 0.015 eV/Å, looser than the program's default, on 6 k-points with a Gaussian smearing of 0.25 eV. Each energy is a single point on 32 k-points, at a smearing of 0.15 eV, with a search for lower electronic states, extrapolated to no smearing. In those the program solves a few k-points and interpolates to the rest, which isn't its default, and the search's trials take a coarser mesh. The other cells' meshes are about as dense. The other methods are such single points on r²SCAN's lowest structures, scaled to their own volume of Mo: PBEsol (300 eV, lengths × 0.9932) and RPBE (300 eV, lengths × 1.008). Neighbours are an element's atoms up to 1.25 times as far as its nearest. A segregation energy is a form's energy less that of the guest's lowest form in the perfect crystal, so a negative one means that the boundary binds it. Whether the guest would dissolve or precipitate isn't tested.", "known_errors": "In our tests on 14 cases in metals, twice the area moved the lowest segregation energy by 0.04 eV on average (6% of the mean size, and at most 0.20 eV), and the change in the work of separation by 0.05 eV on average (5% of the mean size, and at most 0.39 eV). Harder searches on other potentials found a form over 0.05 eV lower, in the bulk or at the boundary, in none of 40 random cases, and on the faces in 1 of 40.", "lab_check": "This sort missed its lab check, of segregation energies in metals. Differences between guests' enthalpies in one metal were off by 0.43 eV, or 139% of their measured size. The median of three of our higher-energy boundaries stood for a polycrystal. Ours is the lowest site's energy at 0 K, while a measurement is made hot, and averages over many sites.", "clean_boundary": {"method": "r²SCAN", "crystal": "bcc", "sigma": 19, "disorientation_deg": 26.53, "energy_J_m2": 2.155, "excess_volume_A": 0.3, "work_of_separation_J_m2": 4.65, "roomiest_hole_radius_A": 2.23, "roomiest_hole_radius_in_the_bulk_A": 1.76, "repeat_in_coincidence_cells": 1, "found_by": "A search of 2,052 trials on interatomic potentials, ranked by the learned PET-MAD, varied the grains' slide, the boundary's number of atoms and its repeat, at the crystal's composition. r²SCAN relaxed the lowest candidates, and this is the lowest of those that ended soundly, or the simplest that ties with it. Another form lies within 3% of its energy."}, "in_the_perfect_crystal": [{"form": "interstitial", "r²SCAN": {"nearest_site_of_the_clean_cell_A": 1.58, "guest_to_neighbours_A": {"Mo": [1.98, 1.98, 2.2, 2.2, 2.21, 2.21]}, "guest_Voronoi_volume_A3": 9.6, "largest_move_of_the_host_A": 0.41, "guest_Bader_charge_e": -1.09}}, {"form": "in place of Mo", "r²SCAN": {"site_without_the_guest": {"neighbours": "14 Mo at a mean 2.91 Å", "Voronoi_volume_A3": 15.6}, "guest_off_that_site_A": 0.5, "guest_to_neighbours_A": {"Mo": [2.45, 2.45, 2.45, 2.46, 2.62, 3.02, 3.02, 3.03, 3.03]}, "guest_Voronoi_volume_A3": 14.9, "largest_move_of_the_host_A": 0.05, "guest_Bader_charge_e": -0.77, "above_the_lowest_eV": 0.35}}], "at_the_boundary": [{"form": "interstitial, 0.5 Å from the plane", "such_places_per_nm2": 3.27, "r²SCAN": {"nearest_site_of_the_clean_cell_A": 2.18, "guest_to_neighbours_A": {"Mo": [2.28, 2.28, 2.28, 2.28, 2.35, 2.35, 2.37]}, "guest_Voronoi_volume_A3": 11.4, "largest_move_of_the_host_A": 0.11, "guest_Bader_charge_e": -1.09, "segregation_energy_eV": -3.41}}, {"form": "in place of Mo, 0.5 Å from the plane (the tightest site)", "such_places_per_nm2": 3.27, "r²SCAN": {"site_without_the_guest": {"neighbours": "11 Mo at a mean 2.75 Å", "Voronoi_volume_A3": 14.7}, "guest_to_neighbours_A": {"Mo": [2.33, 2.43, 2.49, 2.52, 2.52, 2.52, 2.52, 2.66, 2.71]}, "guest_Voronoi_volume_A3": 12.5, "largest_move_of_the_host_A": 0.45, "guest_Bader_charge_e": -1.01, "segregation_energy_eV": -2.81}}, {"form": "interstitial, 2.1 Å from the plane", "such_places_per_nm2": 3.27, "r²SCAN": {"nearest_site_of_the_clean_cell_A": 1.06, "guest_to_neighbours_A": {"Mo": [2.22, 2.24, 2.34, 2.34, 2.37, 2.41, 2.59]}, "guest_Voronoi_volume_A3": 12.0, "largest_move_of_the_host_A": 1.17, "guest_Bader_charge_e": -1.06, "segregation_energy_eV": -2.72}}, {"form": "in place of Mo, 0.9 Å from the plane", "such_places_per_nm2": 3.27, "r²SCAN": {"site_without_the_guest": {"neighbours": "11 Mo at a mean 2.79 Å", "Voronoi_volume_A3": 15.7}, "guest_to_neighbours_A": {"Mo": [2.32, 2.38, 2.5, 2.5, 2.53, 2.53, 2.55, 2.67, 2.73]}, "guest_Voronoi_volume_A3": 12.4, "largest_move_of_the_host_A": 0.89, "guest_Bader_charge_e": -1.01, "segregation_energy_eV": -2.63}}], "lowest_form": {"segregation_energy_eV": {"r²SCAN": -3.41, "PBEsol": -3.4, "RPBE": -3.1}, "agreement": "The methods agree on the sign. In r²SCAN, PBEsol and RPBE the boundary binds the guest. They span 0.31 eV, or 9% of the largest."}, "cohesion": {"method": "The cell is parted at the weakest cut that was found for the clean boundary (others may be as weak) by 13 Å of vacuum, with a dipole correction, and relaxed. The change in the work of separation is the guest's energy on the faces less that in its lowest form at the boundary (Rice and Wang's measure), so a positive one strengthens it and a negative one embrittles it. This is ideal brittle parting, with no plasticity, and it matters only as far as the guest gathers there. r²SCAN relaxed 3 of the potential's forms on the faces.", "lab_check": "This sort passed its lab check, of the sign of a guest's effect on cohesion in metals. Most of those measurements are loose, and the size of the change is unchecked.", "with_the_guest_in_its_lowest_form_on_or_just_under_either_face": {"form": "added, 0.1 Å beneath the outermost plane of a face", "r²SCAN": {"guest_to_neighbours_A": {"Mo": [2.22, 2.27, 2.27, 2.31, 2.34]}, "largest_move_of_the_host_A": 0.14, "guest_Bader_charge_e": -0.95, "change_in_work_function_eV": 0.14, "segregation_energy_eV": -3.08}, "change_in_work_of_separation_eV_per_guest": {"r²SCAN": 0.33, "PBEsol": 0.4, "RPBE": 0.35}, "at_this_coverage": {"r²SCAN": {"J_m2": 0.09, "percent_of_the_clean_work": 1.9}}, "agreement": "The methods agree on the sign. In r²SCAN, PBEsol and RPBE it raises the work of separation of the boundary. They span 0.07 eV, or 18% of the largest."}, "with_the_guest_left_where_that_cut_finds_it": "the same form"}, "structure": {"about": "The lowest form at the boundary, relaxed in r²SCAN, in Å, from the guest outwards. The boundary is normal to z.", "cell": [[4.456, 6.867, 0.0], [-4.456, 6.867, 0.0], [0.0, 0.0, 28.196]], "atoms": "B 0.00 0.00 0.00; Mo 0.00 0.56 -2.21; Mo -2.23 0.23 0.41; Mo 0.00 0.59 2.20; Mo 2.23 0.23 0.41; Mo 0.00 2.35 -0.04; Mo 0.00 -1.93 1.34; Mo 0.00 -1.93 -1.38; Mo 2.26 -2.35 -0.04; Mo -2.26 -2.35 -0.04; Mo 2.24 2.59 -1.66; Mo -2.24 2.59 -1.66; Mo 2.23 2.66 1.67; Mo -2.23 2.66 1.67; Mo 2.23 -1.57 2.78; Mo -2.23 -1.57 2.78; Mo 2.22 -1.61 -2.81; Mo -2.22 -1.61 -2.81; Mo 2.24 0.93 3.69; Mo -2.24 0.93 3.69; Mo -2.23 0.88 -3.72; Mo 2.23 0.88 -3.72; Mo 0.00 3.04 -3.23; Mo 0.00 -4.45 -0.04; Mo 0.00 -1.23 4.28; Mo 0.00 3.09 3.22; Mo 0.00 -1.27 -4.31; Mo 0.00 -3.79 3.21; Mo 0.00 -3.86 -3.23; Mo 0.00 4.92 1.36; Mo 0.00 4.92 -1.41; Mo 0.00 1.29 5.25; Mo 0.00 1.24 -5.29; Mo -2.23 -0.87 5.78; Mo 2.23 -0.87 5.78; Mo -2.23 -3.41 4.75; Mo 2.23 -3.41 4.75; Mo -2.23 3.40 -4.76; Mo 2.23 3.40 -4.76; Mo 2.23 -0.93 -5.81; Mo -2.23 -0.93 -5.81; Mo 0.00 -6.29 2.11; Mo 0.00 -6.32 -2.16; Mo 0.00 -3.04 6.29; Mo 0.00 -3.10 -6.30; Mo 0.00 5.61 -4.31; Mo 0.00 5.64 4.28; Mo 2.23 1.66 6.77; Mo -2.23 1.66 6.77; Mo 2.23 1.58 -6.79; Mo -2.23 1.58 -6.79; Mo 0.00 3.76 -6.30; Mo 0.00 -0.49 7.33; Mo 0.00 -0.57 -7.34; Mo 0.00 3.83 6.29; Mo 0.00 -5.58 5.24; Mo 0.00 -5.62 -5.27; Mo 2.23 -2.67 7.81; Mo -2.23 -2.67 7.81; Mo 0.00 2.03 8.31; Mo 0.00 1.95 -8.34; Mo 2.23 -2.75 -7.83; Mo -2.23 -2.75 -7.83; Mo -2.23 -0.14 8.84; Mo 2.23 -0.14 8.84; Mo -2.23 -0.21 -8.88; Mo 2.23 -0.21 -8.88; Mo 0.00 -4.84 8.31; Mo 0.00 -2.29 9.36; Mo 0.00 -2.38 -9.37; Mo 0.00 6.29 -7.34; Mo 0.00 -4.92 -8.33; Mo 0.00 6.37 7.33; Mo 2.23 2.37 9.79; Mo -2.23 2.37 9.79; Mo -2.23 2.30 -9.84; Mo 2.23 2.30 -9.84; Mo 0.00 4.48 -9.37; Mo 0.00 0.23 10.41; Mo 0.00 4.57 9.36; Mo 0.00 0.14 -10.42; Mo 2.23 -1.90 10.88; Mo -2.23 -1.90 10.88; Mo 2.23 -2.02 -10.91; Mo -2.23 -2.02 -10.91; Mo 0.00 2.72 11.29; Mo 0.00 2.64 -11.32; Mo 0.00 -4.15 11.29; Mo 0.00 -4.23 -11.32; Mo 2.23 0.57 11.95; Mo -2.23 0.57 11.95; Mo 2.23 0.49 -12.01; Mo -2.23 0.49 -12.01; Mo 0.00 -6.64 10.41; Mo 0.00 -6.73 -10.42; Mo 0.00 -1.62 -12.44; Mo 0.00 -1.48 12.49; Mo 2.23 3.09 12.67; Mo -2.23 3.09 12.67; Mo 2.23 2.99 -12.77; Mo -2.23 2.99 -12.77; Mo 0.00 5.25 -12.44; Mo 0.00 5.39 12.49; Mo 0.00 0.79 -13.61; Mo 2.23 -1.34 14.06; Mo -2.23 -1.34 14.06; Mo 0.00 3.35 14.05; Mo 0.00 -3.51 14.05; Mo 0.00 -6.08 -13.61"}, "run_times": ["relaxations with the learned potential PET-MAD, which propose the guest's sites, 3 runs (108 to 128 atoms): 59 to 245 s each on 16 vCPUs (AMD EPYC, Intel Xeon).", "r²SCAN relaxation, 18 runs (108 to 129 atoms): 170 to 999 s each on 8 vCPUs (AMD EPYC, Intel Xeon).", "r²SCAN single point, with a search for lower electronic states, in the DFT code, 6 runs (108 to 128 atoms): 340 to 644 s each on 16 vCPUs (AMD EPYC, Intel Xeon).", "r²SCAN single point, with a search for lower electronic states, in the DFT code (129 atoms): 31 s on one H100.", "r²SCAN single point, with a search for lower electronic states, in the DFT code, 4 runs (108 to 128 atoms): 36 to 53 s each on one H200.", "PBEsol stresses of the perfect crystal, for its lattice, in the DFT code (1 atoms): 5 s on 16 vCPUs (AMD EPYC).", "PBEsol single point, with a search for lower electronic states, in the DFT code (129 atoms): 24 s on one H200.", "PBEsol single point, with a search for lower electronic states, in the DFT code (128 atoms): 144 s on 16 vCPUs (AMD EPYC).", "RPBE stresses of the perfect crystal, for its lattice, in the DFT code (1 atoms): 4 s on 16 vCPUs (AMD EPYC).", "RPBE single point, with a search for lower electronic states, in the DFT code (129 atoms): 24 s on one H100.", "RPBE single point, with a search for lower electronic states, in the DFT code (128 atoms): 100 s on 16 vCPUs (AMD EPYC).", "PBEsol single point, with a search for lower electronic states, in the DFT code, 4 runs (108 to 109 atoms): 462 to 752 s each on 8 vCPUs (AMD EPYC, Intel Xeon).", "RPBE single point, with a search for lower electronic states, in the DFT code, 4 runs (108 to 109 atoms): 382 to 657 s each on 8 vCPUs (AMD EPYC, Intel Xeon)."]}